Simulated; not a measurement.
{"formula": "SrAl2Te4", "space_group": "P4/nbm", "property": "effective masses", "method": {"name": "r²SCAN+rVV10 without spin–orbit coupling or phonons, as the bare bands' conductivity masses, averaged over each edge's carriers at 300 K", "program": "The DFT code and BoltzTraP2 26.3.1", "known_error": "In our tests against HSE06 with spin–orbit coupling, r²SCAN's mean masses were 8% off for the electrons of 12 semiconductors and 13% off for the holes of nine, which were mostly too light."}, "notes": ["A carrier's mass is the harmonic mean over directions.", "The distance to the next band is the least at one k-point, among the states within 0.1 eV of the edge.", "Spin–orbit coupling on its heavy atoms can change the masses markedly.", "Coordinates of k are in the reciprocal axes of the conventional cell.", "The remaining notes are on the crystal's structure and ground state.", "The gap in r²SCAN+rVV10 is typically 20 to 30% too narrow, by our tests.", "With spin–orbit coupling a gap in r²SCAN+rVV10 is usually too narrow, so it needn't be nearer the real one than the gap without."], "caution": "Some of these results are doubtful; see the notes after them.", "values": {"electron_mass_mₑ": 0.3, "electron_masses_by_direction_mₑ": {"in the ab plane": 0.33, "along c": 0.26}, "electron_density_of_states_mass_mₑ": 0.3, "effective_density_of_conduction_states_at_300_K_per_cm3": 4.1e+18, "conduction_bottom_at": "Γ", "distance_to_the_next_conduction_band_eV": 1.22, "hole_mass_mₑ": 0.63, "hole_masses_by_direction_mₑ": {"in the ab plane": 0.57, "along c": 0.78}, "hole_density_of_states_mass_mₑ": 2.0, "effective_density_of_valence_states_at_300_K_per_cm3": 6.9e+19, "valence_top_at": "near k = (0.28, 0.28, 0)", "distance_to_the_next_valence_band_eV": 0.0}, "structure": {"origin_choice": 2, "cell": {"a": 8.291, "c": 6.71}, "sites": [["Sr", "2a", 0.25, 0.25, 0], ["Al", "2c", 0.75, 0.25, 0], ["Al", "2d", 0.75, 0.25, 0.5], ["Te", "8m", 0.077, 0.923, 0.2495]], "relaxed_in": "r²SCAN+rVV10", "starting_structure": "a guess, made by putting other elements into another crystal's structure, and relaxing or resizing it with learned potentials"}, "ground_state": {"method": "r²SCAN+rVV10", "program": "dft", "energy_above_hull_meV_per_atom": 0, "magnetic_order": "none"}, "notes_on_the_results": {"notes": ["HSE06 puts the valence top at Γ, so the holes' masses may differ from these.", "With spin–orbit coupling the valence top is at Γ, so the holes' masses may differ from these."]}, "run_times": {"this_property": ["r²SCAN+rVV10 single point with band energies, 2 runs (14 atoms, 24 k-points): 9 s (bands at 1 k-point) and 18 s (bands at 20 k-points) on 4 vCPUs (AMD EPYC).", "r²SCAN+rVV10 single point with band energies, 5 runs (14 atoms, 24 k-points): from 17 s to 22 s (both of those: bands at 320 k-points) on 16 vCPUs (AMD EPYC), summing to 97 s.", "BoltzTraP2, band interpolation and Boltzmann transport (14 atoms, 5 bands, 575 irreducible k-points): 12 s on 4 vCPUs (AMD EPYC).", "Together these used 28 vCPU-minutes."]}}